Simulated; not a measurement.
{"material": "P4₁32 Nb₃Al₂C(100) on Pca2₁ HfO₂(100)", "family": "metals on semiconductors and insulators", "design": {"substrate": "HfO2 Pca2_1", "film": "Nb3Al2C", "fit": 1}, "method": "One abrupt interface between two stoichiometric slabs in vacuum, at 0 K, with the film strained to the substrate. Indices are on the axes of each space group's standard setting. Each crystal was relaxed beforehand in r²SCAN+rVV10 in VASP. The learned potential PET-MAD ranked its faces and endings, and with D3 chose the arrangement, and but for magnetic metals and some other magnets set the film's thinning and inner displacements and each slab's far face, which DFT holds as they are. r²SCAN+rVV10 in our DFT code (PAW, 480 eV, dipole correction) relaxed up to 6 Å on each side of the interface, and the same atoms of each slab alone, for up to three pairs of endings. The values are those of the pair with the highest work of separation less the cost of its two cuts, which is the potential's less what the bare slabs gain in DFT. Band edges are those of the unstrained bulk crystals in HSE06, plus any spin–orbit shift from r²SCAN in VASP, lined up by the atoms' potentials in each slab's middle, and followed to the interface along any field there.", "check_against_measurements": {"summary": "The barriers were compared with published measurements on 249 pairs, whatever face was measured and with a pair's two barriers related by its measured gap, and were 0.45 eV off for electrons and 0.53 for holes (root mean square), with the largest misses on wide gaps. Their differences between two substrates under one metal beat predicting none, though for electrons only narrowly without the gaps of over 5 eV, but those between two metals on one substrate didn't: they were 0.44 eV off against 0.38, though 70% of those measured at 0.2 eV or more had the right sign. The works were compared with those of 62 pairs, mostly from liquid drops on ceramics or glass and then raised by 28% (the median by which the solid metals' calculated surface energies exceed their liquids' measured surface tensions), and were 0.76 J/m² too high on average, most of all on nitrides, SiC and diamond, and their differences were worse than predicting none (1.04 against 0.54 J/m²). The dipole is unchecked. Where two metals' barriers were calculated to differ by 0.65 eV or more, the measured difference was typically a third of that, so a ranking of metals is the calculation's, and may not hold in real contacts. The 25 electron barriers that were calculated at 0.6 eV or less, with 1.5 eV or more for holes, were 0.5 eV too low on average. About a fifth of the library was added after this comparison: most of its magnets, ordered alloys and semimetals, every crystal of over 24 atoms, and those with Pr, Nd or a noble gas. Eleven electron barriers with those metals, seven of them Cr's, were then 0.77 eV off, or 0.43 without Cr on BN, which was 2.2 eV too low. Three more were stopped unfinished.", "properties": {"electron barrier": {"bar": "missed, with an error in a change of substrate of 0.63 eV, against a bar of 0.40 and 1.31 for predicting no change", "least_change_taken_as_resolved": "0.65 eV"}, "hole barrier": {"bar": "missed, with an error in a change of substrate of 0.80 eV, against a bar of 0.40 and 1.71 for predicting no change", "least_change_taken_as_resolved": "0.8 eV"}}, "failed": {"a barrier's change between two metals on one substrate": "an error of 0.44 eV, against a bar of 0.40 and 0.38 for predicting no change", "work of separation": "an error in a change of 1.04 J/m², against a bar of 0.45 and 0.54 for predicting no change"}}, "known_limit": "Against measurements of liquid metals on crystals with a gap, this method's works of separation did worse than predicting no change. They are those of ideal, clean faces, and can be many times the measured ones, above all on diamond, SiC and nitrides.", "warnings": ["Nothing tests how far the two crystals would react in time, or whether this interface could be grown. Other faces, endings or oxygen contents can give very different values."], "caution": "Some of these results are doubtful; see the notes after them.", "substrate": {"formula": "HfO2", "space_group": "Pca2_1", "lattice_lengths_A": [5.223, 5.015, 5.037], "face": "(100)", "cells_in_the_ending": 1, "outer_planes_before_relaxing": "O, O at 0.5 Å, Hf at 1.1 Å, Hf at 1.4 Å (the cut goes through a plane of O₂, and leaves it partly filled, with O)", "on_the_relaxed_bare_face": "each element's outermost atom lies at a depth of 0.0 Å for O and 0.9 Å for Hf", "hse06_gap_eV": 6.04, "r2scan_rvv10_gap_without_spin_orbit_coupling_eV": 4.95, "spin_orbit_coupling_included": true, "bare_ionisation_energy_eV": 8.8, "bare_electron_affinity_eV": 2.76}, "film": {"formula": "Nb3Al2C", "space_group": "P4_132", "lattice_lengths_A": [7.081, 7.081, 7.081], "face": "(100)", "cells_in_the_ending": 1, "outer_planes_before_relaxing": "NbAl, NbC at 0.6 Å, NbAl at 1.0 Å, NbAl at 1.9 Å", "on_the_relaxed_bare_face": "each element's outermost atom lies at a depth of 0.0 Å for Nb, 0.1 Å for Al and 0.5 Å for C", "note": "The lattice lengths are the unstrained crystal's, and the bare levels the strained film's.", "bare_work_function_eV": 3.97}, "fit": "1 cell of Nb₃Al₂C(100) on 2 of HfO₂(100), with [001] along [011], in 50.5 Å² and 126 atoms; the film is strained by +0.6% and +0.1% in the plane and −0.2% along its normal", "values": {"electron_barrier_eV": 1.8, "hole_barrier_eV": 4.24, "work_of_separation_J_per_m2": 2.19, "shortest_distance_across_A": 1.76, "interface_dipole_eV": -0.59}, "standard_errors": {"work_of_separation_J_per_m2": 0.01, "electron_barrier_eV": 0.06, "hole_barrier_eV": 0.06, "interface_dipole_eV": 0.13, "shortest_distance_across_A": 0.03}, "definitions": {"electron_barrier_eV": "The substrate's conduction edge less the Fermi level.", "hole_barrier_eV": "The Fermi level less the substrate's valence edge.", "work_of_separation_J_per_m2": "The energy to part the interface into two relaxed slabs, with the film still strained.", "shortest_distance_across_A": "The shortest distance between an atom of the substrate and one of the film.", "interface_dipole_eV": "How far joining raises the film's levels against the substrate's, from where a common vacuum level puts them.", "standard_errors": "Rough allowances for tied endings, a field in a slab, charge in r²SCAN's bands or a semimetal's gap on the k-mesh. They aren't statistical, and leave out the method's own error."}, "search": ["the learned potential PET-MAD, with D3's dispersion, relaxed 96 placings of 3 pairs of endings, and has a work of separation of 2.25 J/m² for this one", "HfO₂ ends, before relaxing and in one cell of its face, in O, O at 0.5 Å, Hf at 1.1 Å, Hf at 1.4 Å (the cut goes through a plane of O₂, and leaves it partly filled, with O)", "Nb₃Al₂C ends, before relaxing and in one cell of its face, in NbAl, NbC at 0.6 Å, NbAl at 1.0 Å, NbAl at 1.9 Å", "Nb₃Al₂C is chiral, and the search may have laid it in either hand"], "other_endings": ["in the same DFT with Nb₃Al₂C ending in NbC, NbAl at 0.5 Å, NbAl at 1.3 Å, NbC at 1.8 Å, which ranks 0.05 J/m² behind: electron barrier 1.69 eV, hole barrier 4.35 eV, dipole −0.32 eV and work of separation 2.16 J/m², with a bare work function of 4.13 eV for Nb₃Al₂C and Al–O nearest across (its joined cell's furthest atom, of Al, moved 0.72 Å)", "in the same DFT with Nb₃Al₂C ending in NbAl, NbAl at 0.9 Å, NbC at 1.4 Å, NbAl at 1.9 Å, which ranks 0.46 J/m² behind: electron barrier 1.44 eV, hole barrier 4.60 eV, dipole −0.06 eV and work of separation 1.75 J/m², with a bare work function of 4.15 eV for Nb₃Al₂C and Al–O nearest across (its joined cell's furthest atom, of O, moved 0.53 Å)", "another pair of endings ties with the first, in this ranking or in the potential's alone, so its values could have come first"], "bonding": "shortest distance across 1.76 Å (Al–O, the film's atom first); contacts within 1.17 times their covalent radii and 0.7 Å of both atoms' shortest: Al–O 2.0 per nm² at 1.76 Å, Nb–O 9.9 per nm² at 2.15–2.49 Å, C–Hf 2.0 per nm² at 2.41 Å, Al–Hf 2.0 per nm² at 3.22 Å", "structure": {"cell_A": [[5.015, 5.037, 0.0], [-5.015, 5.037, 0.0], [0.0, 0.0, 44.8]], "symbols": "O O Hf Hf O O O O Hf Hf O O O O Hf Hf O O O O Hf Hf O O O O Hf Hf O O O O Hf Hf O O O O Hf Hf O O O O Hf Hf O O O O Hf Hf O O O O Hf Hf O O O O Hf Hf O O O O Hf Hf O O O O Hf Hf O O O O Hf Hf O O Nb Al Nb C Al Nb Nb Al Nb C Al Nb Nb Al Nb C Al Nb Nb Al Nb C Al Nb Nb Al Nb C Al Nb Nb Al Nb C Al Nb Nb Al Nb C Al Nb", "substrate_atoms": 84, "positions_from_the_learned_potential_A": [[0.01, 8.85, 7.2], [-2.55, 6.16, 7.39], [1.2, 2.53, 8.14], [-1.22, 4.99, 8.32], [2.72, 3.43, 9.0], [0.08, 1.29, 9.25], [0.11, 3.79, 9.79], [-2.28, 5.88, 10.13], [-1.2, 7.55, 10.73], [-3.84, 5.01, 11.05], [2.18, 3.27, 11.62], [-0.18, 6.3, 12.04], [-0.19, 8.81, 12.35], [-2.87, 5.73, 12.84], [1.17, 2.52, 13.36], [-1.17, 5.04, 13.7], [2.87, 3.21, 14.22], [0.2, 1.26, 14.75], [0.2, 3.78, 14.91], [-2.15, 5.73, 15.45], [-1.17, 7.56, 15.97], [-3.85, 5.04, 16.31], [2.15, 3.21, 16.83], [-0.2, 6.3, 17.36], [-0.2, 8.82, 17.52], [-2.87, 5.73, 18.06], [1.17, 2.52, 18.58], [-1.17, 5.04, 18.92], [2.87, 3.21, 19.44], [0.18, 1.26, 19.97], [0.18, 3.8, 20.22], [-2.17, 5.76, 20.7], [-1.15, 7.55, 21.17], [-3.81, 4.98, 21.54], [2.21, 3.34, 22.02], [-0.19, 6.33, 22.58], [-0.22, 8.85, 22.87], [-2.75, 5.73, 23.39], [1.31, 2.46, 23.61], [-1.19, 4.86, 24.42], [2.81, 3.35, 24.75], [0.06, 1.62, 25.0], [0.01, 3.82, 7.2], [2.46, 6.16, 7.39], [1.2, 7.57, 8.14], [3.79, 4.99, 8.32], [-2.29, 3.43, 9.0], [0.08, 6.32, 9.25], [0.11, 8.83, 9.79], [2.74, 5.88, 10.13], [-1.2, 2.52, 10.73], [1.18, 5.01, 11.05], [-2.84, 3.27, 11.62], [-0.18, 1.26, 12.04], [-0.19, 3.77, 12.35], [2.15, 5.73, 12.84], [1.17, 7.56, 13.36], [3.85, 5.04, 13.7], [-2.15, 3.21, 14.22], [0.2, 6.3, 14.75], [0.2, 8.82, 14.91], [2.87, 5.73, 15.45], [-1.17, 2.52, 15.97], [1.17, 5.04, 16.31], [-2.87, 3.21, 16.83], [-0.2, 1.26, 17.36], [-0.2, 3.78, 17.52], [2.15, 5.73, 18.06], [1.17, 7.56, 18.58], [3.85, 5.04, 18.92], [-2.15, 3.21, 19.44], [0.18, 6.3, 19.98], [0.21, 8.81, 20.19], [2.82, 5.77, 20.72], [-1.21, 2.51, 21.19], [1.11, 5.09, 21.55], [-2.87, 3.2, 22.15], [-0.12, 1.25, 22.5], [-0.2, 3.8, 22.95], [2.09, 5.8, 23.46], [0.98, 7.5, 23.92], [3.84, 5.15, 24.1], [-2.58, 3.43, 24.88], [-0.26, 6.55, 25.34], [1.1, 2.0, 37.6], [0.41, 4.8, 37.51], [-0.89, 7.27, 36.93], [-0.76, 1.54, 37.1], [-2.21, 4.77, 36.85], [2.24, 6.87, 36.6], [-0.01, 9.9, 35.98], [2.24, 4.0, 35.81], [-0.38, 2.78, 35.32], [0.49, 7.78, 35.47], [-2.81, 6.53, 35.0], [0.02, 5.69, 34.8], [-2.96, 3.58, 34.23], [2.92, 5.81, 34.03], [-0.84, 8.22, 33.65], [-0.86, 4.05, 33.62], [0.41, 0.77, 33.25], [1.26, 3.61, 33.03], [-1.69, 5.68, 32.44], [1.12, 6.53, 32.25], [-1.28, 2.76, 31.86], [-2.09, 7.8, 31.87], [-3.89, 4.01, 31.49], [3.3, 4.86, 31.32], [1.27, 1.91, 30.68], [0.4, 4.75, 30.48], [-0.83, 7.35, 30.08], [-0.86, 1.45, 30.15], [-2.1, 4.73, 29.69], [2.03, 6.98, 29.52], [-0.0, 9.87, 28.97], [2.21, 4.0, 28.78], [-0.43, 2.76, 28.45], [0.47, 7.82, 28.22], [-2.77, 6.53, 27.97], [0.03, 5.75, 27.63], [-2.78, 3.65, 27.03], [2.83, 5.79, 27.08], [-0.93, 8.28, 26.6], [-0.69, 3.96, 26.59], [0.39, 0.62, 26.46], [1.25, 3.49, 26.27]], "relaxed_positions_A": [[0.01, 8.85, 7.2], [-2.55, 6.16, 7.39], [1.2, 2.53, 8.14], [-1.22, 4.99, 8.32], [2.72, 3.43, 9.0], [0.08, 1.29, 9.25], [0.11, 3.79, 9.79], [-2.28, 5.88, 10.13], [-1.2, 7.55, 10.73], [-3.84, 5.01, 11.05], [2.18, 3.27, 11.62], [-0.18, 6.3, 12.04], [-0.19, 8.81, 12.35], [-2.87, 5.73, 12.84], [1.17, 2.52, 13.36], [-1.17, 5.04, 13.7], [2.87, 3.21, 14.22], [0.2, 1.26, 14.75], [0.2, 3.78, 14.91], [-2.15, 5.73, 15.45], [-1.17, 7.56, 15.97], [-3.85, 5.04, 16.31], [2.15, 3.21, 16.83], [-0.2, 6.3, 17.36], [-0.2, 8.82, 17.52], [-2.87, 5.73, 18.06], [1.17, 2.52, 18.58], [-1.17, 5.04, 18.92], [2.87, 3.21, 19.44], [0.18, 1.26, 19.93], [0.19, 3.8, 20.19], [-2.15, 5.74, 20.68], [-1.14, 7.55, 21.19], [-3.77, 4.95, 21.58], [2.22, 3.32, 22.02], [-0.19, 6.3, 22.55], [-0.2, 8.81, 22.87], [-2.75, 5.72, 23.35], [1.26, 2.45, 23.61], [-1.17, 4.82, 24.4], [2.79, 3.32, 24.75], [0.05, 1.48, 24.96], [0.01, 3.82, 7.2], [2.46, 6.16, 7.39], [1.2, 7.57, 8.14], [3.79, 4.99, 8.32], [-2.29, 3.43, 9.0], [0.08, 6.32, 9.25], [0.11, 8.83, 9.79], [2.74, 5.88, 10.13], [-1.2, 2.52, 10.73], [1.18, 5.01, 11.05], [-2.84, 3.27, 11.62], [-0.18, 1.26, 12.04], [-0.19, 3.77, 12.35], [2.15, 5.73, 12.84], [1.17, 7.56, 13.36], [3.85, 5.04, 13.7], [-2.15, 3.21, 14.22], [0.2, 6.3, 14.75], [0.2, 8.82, 14.91], [2.87, 5.73, 15.45], [-1.17, 2.52, 15.97], [1.17, 5.04, 16.31], [-2.87, 3.21, 16.83], [-0.2, 1.26, 17.36], [-0.2, 3.78, 17.52], [2.15, 5.73, 18.06], [1.17, 7.56, 18.58], [3.85, 5.04, 18.92], [-2.15, 3.21, 19.44], [0.19, 6.3, 19.95], [0.21, 8.81, 20.18], [2.83, 5.75, 20.69], [-1.18, 2.51, 21.2], [1.13, 5.08, 21.55], [-2.87, 3.15, 22.12], [-0.14, 1.21, 22.46], [-0.23, 3.76, 22.86], [2.07, 5.74, 23.46], [0.99, 7.46, 23.96], [3.82, 5.07, 24.1], [-2.58, 3.45, 24.84], [-0.29, 6.5, 25.31], [1.1, 1.95, 37.61], [0.41, 4.75, 37.52], [-0.89, 7.23, 36.94], [-0.76, 1.49, 37.11], [-2.21, 4.73, 36.87], [2.24, 6.83, 36.62], [-0.01, 9.86, 35.99], [2.24, 3.96, 35.82], [-0.38, 2.74, 35.33], [0.49, 7.74, 35.49], [-2.81, 6.49, 35.01], [0.02, 5.65, 34.82], [-2.96, 3.54, 34.24], [2.92, 5.76, 34.05], [-0.84, 8.18, 33.66], [-0.86, 4.01, 33.63], [0.41, 0.72, 33.27], [1.26, 3.57, 33.05], [-1.69, 5.64, 32.45], [1.12, 6.49, 32.26], [-1.28, 2.71, 31.88], [-2.09, 7.75, 31.88], [-3.89, 3.97, 31.5], [3.3, 4.82, 31.34], [1.25, 1.86, 30.69], [0.38, 4.71, 30.48], [-0.83, 7.31, 30.08], [-0.86, 1.41, 30.14], [-2.11, 4.69, 29.7], [2.04, 6.93, 29.53], [0.01, 9.81, 28.95], [2.2, 3.97, 28.81], [-0.43, 2.72, 28.44], [0.48, 7.78, 28.23], [-2.82, 6.5, 27.99], [0.01, 5.69, 27.65], [-2.8, 3.6, 27.03], [2.81, 5.76, 27.07], [-0.93, 8.22, 26.59], [-0.7, 3.91, 26.58], [0.34, 0.62, 26.47], [1.29, 3.53, 26.27]], "largest_force_eV_per_A": 0.026}, "notes_on_the_results": {"warnings": ["HfO₂'s bare levels, and so the dipole, are those of its partly filled plane, and may be far from a real surface's. So may the line-up, where the crystals hardly bond."]}, "run_times": ["structure search with the learned potential PET-MAD and D3 (126 atoms): 423 s on 16 vCPUs (AMD EPYC).", "r²SCAN+rVV10 potentials and edges of a bulk crystal in our DFT code (12 atoms): 10 s on 16 vCPUs (Intel Xeon).", "HSE06 band edges of a bulk crystal in our DFT code (12 atoms): 11 s on 16 vCPUs (AMD EPYC).", "r²SCAN+rVV10 relaxation of a slab in our DFT code, 7 runs (42 to 126 atoms): 37 to 845 s each on 16 vCPUs (AMD EPYC, Intel Xeon).", "r²SCAN+rVV10 single point of a slab in our DFT code, 7 runs (42 to 126 atoms): 45 to 706 s each on 16 vCPUs (Intel Xeon)."]}